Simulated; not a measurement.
{"series": "Clusters of 4 Mn atoms", "what_changes": "the substrate", "about": "These values are gathered from the members' own records, and the series may have further members that aren't given here. A pair of members is compared in the methods that have both. The methods disagree on it if two put it in opposite orders, each by more than any stated margin, and it's otherwise too close to tell if one is within that margin. Signs are counted likewise. A percentage is null where the mean size is within the margin. Agreement between methods doesn't show that they're right.", "quantities": [{"quantity": "heaped less flat, for the whole cluster (positive if flat is lower), in eV", "methods_and_checks": ["Slab DFT in our DFT code, on the lowest flat and heaped clusters that a search with learned potentials and DFT found. Each semilocal method relaxed those, and any hybrid's or VASP's values are single points. A positive binding is a gain. One that breaks or much stretches a bond of the slab counts as reacted, and is used only where no other was found, or where most clusters react. A cluster is heaped if an atom sits on top of others, or stands over 1.2 Å above one and clearly further from the slab, so an upright one counts. Any other is called flat, and can be tilted, puckered or even three-dimensional. Either may be a saddle. This method missed our own marks against measurements. In r²SCAN+rVV10, dimers' binding on metals had a median error of 47% (0.09 eV; always guessing the measured median gives 34%), too strong in 6 of 14, with the right sign in 10 of 11 changes over 0.1 eV. Lone atoms' binding, nearly all on metals, had a median error of 26% (0.53 eV; always guessing the measured median gives 15%), too strong in 21 of 26, with the right sign in 48 of 62 changes over 0.1 eV. Whether the flat cluster of six is the lower gave the observed wetting in 50 of 59 pairs, and wrongly said 'wets' in 9 and 'does not wet' in 0, while guessing that metals alone are wetted gets 50. No nitride, silica or passivated face was among these. The search can miss a form's lowest cluster, and the slab, its mesh or a sheet's cell can be too small. A search of twice the effort from another seed, on 25 random pairs whose surface mostly stays intact, ended over 0.1 eV lower for 8 of 129 structures and as much higher for 1 (by at most 1.2 eV, or 11% of that one's binding against free atoms). It found 6 forms that the first hadn't, and missed 3. With a denser mesh (and a metal one layer thicker) or a wider sheet, the binding per atom of 12 clusters of four against free atoms moved by at most 0.09 eV (2%). Heaped less flat moved by at most 0.11 eV (10% of its mean size), but for one case whose new search missed the lowest heap, by 2.0 eV."], "members": [{"member": "Ag(111)", "r²SCAN+rVV10": 0.73, "PBEsol": 0.63}, {"member": "Al(111)", "note": "Its own record lists doubts.", "r²SCAN+rVV10": 0.88, "RPBE": 0.58, "PBEsol": 0.39}, {"member": "Cu(111)", "r²SCAN+rVV10": 1.05, "RPBE": 0.67, "PBEsol": 0.96}, {"member": "Ir(111)", "r²SCAN+rVV10": 2.03, "RPBE": 1.65, "PBEsol": 1.98}, {"member": "Pt(111)", "note": "Its own record lists doubts.", "r²SCAN+rVV10": 2.22, "RPBE": 1.75, "PBEsol": 2.05}, {"member": "Rh(111)", "note": "Its own record lists doubts.", "PBEsol": 1.89, "r²SCAN+rVV10": 2.01, "RPBE": 1.67}, {"member": "Ru(0001)", "r²SCAN+rVV10": 1.88, "RPBE": 1.52, "PBEsol": 1.76}, {"member": "Ru(0001), with a full layer of H in fcc hollows", "note": "A reacted structure lies 1.1 eV lower in r²SCAN+rVV10. Its own record lists doubts.", "r²SCAN+rVV10": 1.02, "RPBE": 0.53, "PBEsol": 0.74}, {"member": "Ru(0001), with a quarter layer of O in hcp hollows (2×2)", "note": "A reacted structure lies 2.2 eV lower in r²SCAN+rVV10. Its own record lists doubts.", "r²SCAN+rVV10": 1.42, "RPBE": 1.07, "PBEsol": 1.34}, {"member": "Ti(0001)", "note": "A reacted structure lies 0.5 eV lower in PBEsol. In r²SCAN+rVV10 its lone adatom is another, from a wider search. Its own record lists doubts.", "PBEsol": 1.33, "r²SCAN+rVV10": 1.22, "RPBE": 1.16}, {"member": "TiN(111), with a full layer of F in the places of the next N", "note": "A reacted structure lies 0.6 eV lower in r²SCAN+rVV10. Its own record lists doubts.", "r²SCAN+rVV10": -0.54, "PBEsol": -0.67}, {"member": "TiN(111), with a full layer of NH in the places of the next N", "note": "A reacted structure lies 1.3 eV lower in r²SCAN+rVV10. Its own record lists doubts.", "r²SCAN+rVV10": -0.02, "RPBE": -0.61, "PBEsol": 0.3}, {"member": "TiN(111), with a full layer of O in the places of the next N", "r²SCAN+rVV10": 0.54, "RPBE": 0.0, "PBEsol": 0.34}, {"member": "W(110)", "r²SCAN+rVV10": 1.79, "RPBE": 1.4, "PBEsol": 1.41}, {"member": "a free monolayer of MoS₂, with one top S in 16 missing", "note": "Its flat form's atoms differ in height by 1.3 Å, so that form isn't a level layer. Its own record lists doubts.", "r²SCAN+rVV10": 0.09, "PBEsol": -0.53, "rev-vdW-DF2": -0.66}, {"member": "bare AlN(10-10)", "note": "Its flat form's atoms differ in height by 0.9 Å, so that form isn't a level layer.", "r²SCAN+rVV10": 0.82, "PBEsol": 0.77, "rev-vdW-DF2": 0.59, "HSE06+D3(BJ)": 1.09}, {"member": "bare C54-TiSi₂(001)", "note": "A reacted structure lies 2.5 eV lower in r²SCAN+rVV10. Its own record lists doubts.", "r²SCAN+rVV10": 1.08, "RPBE": 0.95, "PBEsol": 1.21}, {"member": "bare CoSi₂(111), ending in a Si–Co–Si trilayer", "note": "Its flat form's atoms differ in height by 1.1 Å, so that form isn't a level layer. Its own record lists doubts.", "r²SCAN+rVV10": 3.58, "RPBE": 3.63}, {"member": "bare GaAs(110)", "note": "Its flat form's atoms differ in height by 0.9 Å, so that form isn't a level layer. Its own record lists doubts.", "r²SCAN+rVV10": -0.11, "rev-vdW-DF2": 0.24, "HSE06+D3(BJ)": -0.27}, {"member": "bare InP(110)", "note": "Its flat form's atoms differ in height by 1.0 Å, so that form isn't a level layer. Its heaped form reaches 1.5 Å deeper than the flat one, into the surface or a hollow of it, and so isn't a mound on top. A reacted structure lies 0.8 eV lower in r²SCAN+rVV10. In HSE06+D3(BJ), PBEsol and rev-vdW-DF2 a structure is from another search. Its own record lists doubts.", "r²SCAN+rVV10": -0.75, "PBEsol": -1.0, "rev-vdW-DF2": -0.34}, {"member": "bare MgO(100)", "note": "Its own record lists doubts.", "r²SCAN+rVV10": -0.03, "PBEsol": -0.32, "rev-vdW-DF2": -0.34, "HSE06+D3(BJ)": 0.2}, {"member": "bare NiAl(110)", "r²SCAN+rVV10": 1.03, "RPBE": 0.7}, {"member": "bare RuAl(110)", "note": "Its own record lists doubts.", "PBEsol": 1.81, "r²SCAN+rVV10": 1.86, "RPBE": 1.53}, {"member": "bare RuO₂(110)", "note": "A reacted structure lies 1.2 eV lower in PBEsol. Its own record lists doubts.", "PBEsol": 1.04, "r²SCAN+rVV10": 1.82, "RPBE": 1.1}, {"member": "bare Si(100), with buckled dimers (p(2×2))", "note": "Its flat form's atoms differ in height by 1.7 Å, so that form isn't a level layer. Its heaped form reaches 2.2 Å deeper than the flat one, into the surface or a hollow of it, and so isn't a mound on top. In HSE06+D3(BJ) a structure is from another search. Its own record lists doubts.", "r²SCAN+rVV10": 0.6, "PBEsol": 0.02, "rev-vdW-DF2": 0.42, "HSE06+D3(BJ)": 0.93}, {"member": "bare TaC(100)", "r²SCAN+rVV10": 1.81, "RPBE": 1.16, "PBEsol": 1.9}, {"member": "bare TiC(100)", "r²SCAN+rVV10": 1.0, "PBEsol": 1.75}, {"member": "bare TiN(100)", "r²SCAN+rVV10": 0.57, "RPBE": 0.04}, {"member": "bare TiN(111), ending in Ti", "note": "Its own record lists doubts.", "PBEsol": 1.33, "r²SCAN+rVV10": 1.46, "RPBE": 1.2}, {"member": "bare WC(0001), ending in W", "r²SCAN+rVV10": 1.16, "PBEsol": 1.17}, {"member": "bare ZrN(100)", "note": "Its own record lists doubts.", "r²SCAN+rVV10": 0.54, "RPBE": 0.02, "PBEsol": 0.17}, {"member": "bare cubic TaN(100), distorted", "note": "A reacted structure lies 0.6 eV lower in PBEsol. In r²SCAN+rVV10 its lone adatom is another, from a wider search. Its own record lists doubts.", "PBEsol": 0.65, "RPBE": 0.34}, {"member": "bare monoclinic HfO₂(-111)", "note": "Its own record lists doubts.", "r²SCAN+rVV10": 0.28, "PBEsol": -0.06, "rev-vdW-DF2": -0.12, "HSE06+D3(BJ)": 0.24}, {"member": "bare wurtzite ZnO(10-10)", "note": "Its flat form's atoms differ in height by 1.1 Å, so that form isn't a level layer. A reacted structure lies 0.5 eV lower in r²SCAN+rVV10. Its own record lists doubts.", "r²SCAN+rVV10": -0.11, "PBEsol": -0.02, "rev-vdW-DF2": -0.04, "HSE06+D3(BJ)": -0.09}, {"member": "bare β-Mo₂N(001)", "note": "Its own record lists doubts.", "PBEsol": 1.35, "RPBE": 0.93}, {"member": "bare β-Si₃N₄(0001)", "note": "Its flat form's atoms differ in height by 0.8 Å, so that form isn't a level layer. Its heaped form reaches 1.8 Å deeper than the flat one, into the surface or a hollow of it, and so isn't a mound on top. Its own record lists doubts.", "r²SCAN+rVV10": 0.64, "PBEsol": 0.86, "rev-vdW-DF2": 0.95, "HSE06+D3(BJ)": 0.62}, {"member": "bare θ-TaN(0001), ending in Ta", "note": "In r²SCAN+rVV10 its lone adatom is another, from a wider search. Its own record lists doubts.", "PBEsol": 1.45, "r²SCAN+rVV10": 1.66, "RPBE": 1.31}, {"member": "graphene", "note": "Its own record lists doubts.", "r²SCAN+rVV10": -0.46, "PBEsol": -1.0, "rev-vdW-DF2": -1.03}, {"member": "hydroxylated monoclinic HfO₂(-111), with 2.3 terminal OH and 2.3 bridging OH per nm²", "note": "A reacted structure lies 1.3 eV lower in r²SCAN+rVV10. Its own record lists doubts.", "r²SCAN+rVV10": 0.09, "HSE06+D3(BJ)": 0.13}, {"member": "monolayer 1T-HfS₂", "note": "Its flat form's atoms differ in height by 0.9 Å, so that form isn't a level layer. Its own record lists doubts.", "r²SCAN+rVV10": -0.09, "PBEsol": -0.27, "rev-vdW-DF2": 0.13, "HSE06+D3(BJ)": -0.4}, {"member": "monolayer 1T-PtSe₂", "note": "Its flat form's atoms differ in height by 1.5 Å, so that form isn't a level layer. A reacted structure lies 6.1 eV lower in r²SCAN+rVV10. In PBEsol its lone adatom is another, from a wider search. Its own record lists doubts.", "r²SCAN+rVV10": -0.04, "PBEsol": -0.44, "rev-vdW-DF2": -0.28, "HSE06+D3(BJ)": -0.1}, {"member": "monolayer MoSe₂", "note": "Its own record lists doubts.", "r²SCAN+rVV10": -0.16, "PBEsol": -0.5, "rev-vdW-DF2": -0.39, "HSE06+D3(BJ)": -0.13}, {"member": "monolayer MoS₂", "note": "A reacted structure lies 2.2 eV lower in r²SCAN+rVV10. In PBEsol and rev-vdW-DF2 its lone adatom is another, from a wider search. Its own record lists doubts.", "r²SCAN+rVV10": -0.22, "PBEsol": -0.33, "rev-vdW-DF2": -0.69, "HSE06+D3(BJ)": 0.2, "r²SCAN+rVV10 in VASP": -0.21}, {"member": "monolayer MoTe₂", "note": "A reacted structure lies 4.3 eV lower in r²SCAN+rVV10. Its own record lists doubts.", "r²SCAN+rVV10": -0.05, "PBEsol": -0.38, "rev-vdW-DF2": -0.28, "HSE06+D3(BJ)": 0.29}, {"member": "monolayer WSe₂", "note": "Its own record lists doubts.", "r²SCAN+rVV10": -0.24, "PBEsol": -0.49, "rev-vdW-DF2": -0.44, "HSE06+D3(BJ)": -0.13}, {"member": "monolayer WS₂", "note": "In PBEsol and rev-vdW-DF2 its lone adatom is another, from a wider search. Its own record lists doubts.", "r²SCAN+rVV10": -0.3, "PBEsol": -0.03, "rev-vdW-DF2": -0.61, "HSE06+D3(BJ)": -0.02}, {"member": "monolayer h-BN", "note": "Its own record lists doubts.", "r²SCAN+rVV10": -0.69, "PBEsol": 0.48, "rev-vdW-DF2": 0.03, "HSE06+D3(BJ)": -0.73}, {"member": "α-cristobalite SiO₂(101) with 2.4 OSiMe₃ and 2.4 OH per nm²", "note": "Its flat form's atoms differ in height by 2.3 Å, so that form isn't a level layer. Its heaped form reaches 2.2 Å deeper than the flat one, into the surface or a hollow of it, and so isn't a mound on top. A reacted structure lies 1.8 eV lower in r²SCAN+rVV10. Its own record lists doubts.", "r²SCAN+rVV10": -1.84, "HSE06+D3(BJ)": -1.47}, {"member": "α-cristobalite SiO₂(101) with 4.9 F per nm²", "note": "Its flat form's atoms differ in height by 0.9 Å, so that form isn't a level layer. A reacted structure lies 0.8 eV lower in r²SCAN+rVV10. Its own record lists doubts.", "r²SCAN+rVV10": 0.15, "PBEsol": 0.7, "rev-vdW-DF2": 0.46, "HSE06+D3(BJ)": 0.03}, {"member": "α-cristobalite SiO₂(101) with 4.9 single silanols per nm²", "note": "A reacted structure lies 1.9 eV lower in r²SCAN+rVV10. Its own record lists doubts.", "r²SCAN+rVV10": -0.85, "PBEsol": -0.45, "rev-vdW-DF2": -0.3, "HSE06+D3(BJ)": -0.89}, {"member": "β-Si₃N₄(10-10) with 4.5 NH₂ and 4.5 NH per nm²", "note": "Its flat form's atoms differ in height by 0.9 Å, so that form isn't a level layer. Its own record lists doubts.", "r²SCAN+rVV10": -0.33, "PBEsol": -0.29, "HSE06+D3(BJ)": -0.27}, {"member": "θ-TaN(0001), with a full layer of NH in the places of the next N", "note": "A reacted structure lies 3.5 eV lower in PBEsol. In r²SCAN+rVV10 a structure is from another search. Its own record lists doubts.", "PBEsol": -0.49, "r²SCAN+rVV10": 1.17, "RPBE": -0.72}]}, {"quantity": "binding per atom, against lone adatoms, in eV", "methods_and_checks": ["Slab DFT in our DFT code, on the lowest flat and heaped clusters that a search with learned potentials and DFT found. Each semilocal method relaxed those, and any hybrid's or VASP's values are single points. A positive binding is a gain. One that breaks or much stretches a bond of the slab counts as reacted, and is used only where no other was found, or where most clusters react. A cluster is heaped if an atom sits on top of others, or stands over 1.2 Å above one and clearly further from the slab, so an upright one counts. Any other is called flat, and can be tilted, puckered or even three-dimensional. Either may be a saddle. This method missed our own marks against measurements. In r²SCAN+rVV10, dimers' binding on metals had a median error of 47% (0.09 eV; always guessing the measured median gives 34%), too strong in 6 of 14, with the right sign in 10 of 11 changes over 0.1 eV. Lone atoms' binding, nearly all on metals, had a median error of 26% (0.53 eV; always guessing the measured median gives 15%), too strong in 21 of 26, with the right sign in 48 of 62 changes over 0.1 eV. Whether the flat cluster of six is the lower gave the observed wetting in 50 of 59 pairs, and wrongly said 'wets' in 9 and 'does not wet' in 0, while guessing that metals alone are wetted gets 50. No nitride, silica or passivated face was among these. The search can miss a form's lowest cluster, and the slab, its mesh or a sheet's cell can be too small. A search of twice the effort from another seed, on 25 random pairs whose surface mostly stays intact, ended over 0.1 eV lower for 8 of 129 structures and as much higher for 1 (by at most 1.2 eV, or 11% of that one's binding against free atoms). It found 6 forms that the first hadn't, and missed 3. With a denser mesh (and a metal one layer thicker) or a wider sheet, the binding per atom of 12 clusters of four against free atoms moved by at most 0.09 eV (2%). Heaped less flat moved by at most 0.11 eV (10% of its mean size), but for one case whose new search missed the lowest heap, by 2.0 eV."], "members": [{"member": "Ag(111)", "RPBE": 0.48, "PBEsol": 0.48}, {"member": "Al(111)", "note": "Its own record lists doubts.", "r²SCAN+rVV10": 0.49, "RPBE": 0.51, "PBEsol": 0.68}, {"member": "Cu(100)", "r²SCAN+rVV10": 0.26, "RPBE": 0.35, "PBEsol": 0.44}, {"member": "Cu(111)", "r²SCAN+rVV10": 0.15, "RPBE": 0.24, "PBEsol": 0.33}, {"member": "Ir(111)", "r²SCAN+rVV10": 0.01, "RPBE": 0.04, "PBEsol": 0.1}, {"member": "Mo(110)", "r²SCAN+rVV10": 0.23, "RPBE": 0.24}, {"member": "Pt(111)", "note": "Its own record lists doubts.", "r²SCAN+rVV10": -0.1, "RPBE": -0.08, "PBEsol": -0.01}, {"member": "Rh(111)", "note": "Its own record lists doubts.", "PBEsol": 0.2, "r²SCAN+rVV10": 0.1, "RPBE": 0.16}, {"member": "Ru(0001)", "r²SCAN+rVV10": 0.06, "RPBE": 0.11, "PBEsol": 0.17}, {"member": "Ru(0001), with a full layer of H in fcc hollows", "note": "A reacted structure lies 1.1 eV lower in r²SCAN+rVV10. Its own record lists doubts.", "RPBE": 0.38, "PBEsol": 0.44}, {"member": "Ru(0001), with a quarter layer of O in hcp hollows (2×2)", "note": "A reacted structure lies 2.2 eV lower in r²SCAN+rVV10. Its own record lists doubts.", "r²SCAN+rVV10": 0.22, "RPBE": 0.31, "PBEsol": 0.4}, {"member": "Si(111), with one CH₃ on each top Si atom", "note": "Its flat form's atoms differ in height by 1.0 Å, so that form isn't a level layer. The cluster that the energies use lies wholly beneath the slab's top layer, so they say nothing of how the metal binds to this surface or wets it. A reacted structure lies 0.6 eV lower in r²SCAN+rVV10. A cluster on top may be only metastable, and bindings can't be compared between metals here. Its own record lists doubts.", "r²SCAN+rVV10": 0.37, "PBEsol": 0.52, "rev-vdW-DF2": 0.53, "HSE06+D3(BJ)": 0.32}, {"member": "Ta(110)", "r²SCAN+rVV10": 0.08, "RPBE": 0.09, "PBEsol": 0.19}, {"member": "Ti(0001)", "note": "A reacted structure lies 0.5 eV lower in PBEsol. In r²SCAN+rVV10 its lone adatom is another, from a wider search. Its own record lists doubts.", "PBEsol": 0.26, "r²SCAN+rVV10": 0.12, "RPBE": 0.16}, {"member": "TiN(111), with a full layer of F in the places of the next N", "note": "A reacted structure lies 0.6 eV lower in r²SCAN+rVV10. Its own record lists doubts.", "r²SCAN+rVV10": 1.19, "PBEsol": 1.45}, {"member": "TiN(111), with a full layer of NH in the places of the next N", "note": "A reacted structure lies 1.3 eV lower in r²SCAN+rVV10. Its own record lists doubts.", "r²SCAN+rVV10": 0.03, "RPBE": 0.19, "PBEsol": 0.24}, {"member": "TiN(111), with a full layer of O in the places of the next N", "r²SCAN+rVV10": -0.02, "RPBE": -0.13, "PBEsol": -0.19}, {"member": "W(110)", "r²SCAN+rVV10": 0.19, "RPBE": 0.18, "PBEsol": 0.27}, {"member": "a free monolayer of MoS₂, with one top S in 16 missing", "note": "The lone adatom sits in the cell's one vacancy, so a binding against lone adatoms or smaller clusters sets one cluster on one vacancy against parts that each have their own. It's far weaker than the binding of an atom that arrives over the perfect sheet, and a negative value doesn't mean that the atoms repel. Its flat form's atoms differ in height by 1.3 Å, so that form isn't a level layer. Its own record lists doubts.", "r²SCAN+rVV10": -1.09, "PBEsol": -0.73, "rev-vdW-DF2": -0.81, "HSE06+D3(BJ)": -1.42}, {"member": "bare AlN(10-10)", "note": "Its flat form's atoms differ in height by 0.9 Å, so that form isn't a level layer.", "r²SCAN+rVV10": 0.34, "PBEsol": 0.6, "rev-vdW-DF2": 0.44, "HSE06+D3(BJ)": 0.25}, {"member": "bare C54-TiSi₂(001)", "note": "A reacted structure lies 2.5 eV lower in r²SCAN+rVV10. Its own record lists doubts.", "r²SCAN+rVV10": 0.49, "RPBE": 0.5, "PBEsol": 0.61}, {"member": "bare CoSi₂(111), ending in a Si–Co–Si trilayer", "note": "Its flat form's atoms differ in height by 1.1 Å, so that form isn't a level layer. Its own record lists doubts.", "r²SCAN+rVV10": -0.64, "RPBE": -0.46}, {"member": "bare GaAs(110)", "note": "Its flat form's atoms differ in height by 0.9 Å, so that form isn't a level layer. Its own record lists doubts.", "r²SCAN+rVV10": 0.2, "rev-vdW-DF2": 0.43, "HSE06+D3(BJ)": 0.11}, {"member": "bare GaN(10-10)", "note": "Its flat form's atoms differ in height by 0.8 Å, so that form isn't a level layer. Its own record lists doubts.", "r²SCAN+rVV10": 0.25, "PBEsol": 0.55, "rev-vdW-DF2": 0.38, "HSE06+D3(BJ)": 0.18}, {"member": "bare InP(110)", "note": "Its flat form's atoms differ in height by 1.0 Å, so that form isn't a level layer. Its heaped form reaches 1.5 Å deeper than the flat one, into the surface or a hollow of it, and so isn't a mound on top. A reacted structure lies 0.8 eV lower in r²SCAN+rVV10. In HSE06+D3(BJ), PBEsol and rev-vdW-DF2 a structure is from another search. Its own record lists doubts.", "r²SCAN+rVV10": 0.45, "PBEsol": 0.84, "rev-vdW-DF2": 0.64, "HSE06+D3(BJ)": 0.34}, {"member": "bare MgO(100)", "note": "Its own record lists doubts.", "r²SCAN+rVV10": 0.72, "PBEsol": 1.05, "rev-vdW-DF2": 0.86, "HSE06+D3(BJ)": 0.52}, {"member": "bare NiAl(110)", "r²SCAN+rVV10": 0.08, "RPBE": 0.14}, {"member": "bare RuAl(110)", "note": "Its own record lists doubts.", "PBEsol": 0.12, "r²SCAN+rVV10": 0.08, "RPBE": 0.07}, {"member": "bare RuO₂(110)", "note": "A reacted structure lies 1.2 eV lower in PBEsol. Its own record lists doubts.", "PBEsol": 0.15, "r²SCAN+rVV10": -0.01, "RPBE": -0.12}, {"member": "bare Si(100), with buckled dimers (p(2×2))", "note": "In r²SCAN+rVV10 the lone adatom has sunk into the surface, while 3 of the 4 atoms of the cluster that the energies use lie over 1.5 Å higher. So its bindings against lone adatoms include the cost of bringing those up, and don't say how atoms bind when they meet on top of the surface. Its flat form's atoms differ in height by 1.7 Å, so that form isn't a level layer. Its heaped form reaches 2.2 Å deeper than the flat one, into the surface or a hollow of it, and so isn't a mound on top. In HSE06+D3(BJ) a structure is from another search. Its own record lists doubts.", "r²SCAN+rVV10": -0.18, "PBEsol": -1.43, "rev-vdW-DF2": -0.84, "HSE06+D3(BJ)": 0.47}, {"member": "bare TaC(100)", "r²SCAN+rVV10": 0.77, "RPBE": 0.78, "PBEsol": 1.0}, {"member": "bare TiC(100)", "r²SCAN+rVV10": 0.8, "RPBE": 0.87}, {"member": "bare TiN(100)", "r²SCAN+rVV10": 0.86, "RPBE": 0.86, "PBEsol": 1.18}, {"member": "bare TiN(111), ending in Ti", "note": "Its own record lists doubts.", "r²SCAN+rVV10": 0.31, "RPBE": 0.24}, {"member": "bare WC(0001), ending in W", "r²SCAN+rVV10": 0.28, "RPBE": 0.31, "PBEsol": 0.33}, {"member": "bare ZrN(100)", "note": "Its own record lists doubts.", "r²SCAN+rVV10": 0.58, "RPBE": 0.62, "PBEsol": 0.82}, {"member": "bare cubic TaN(100), distorted", "note": "A reacted structure lies 0.6 eV lower in PBEsol. In r²SCAN+rVV10 its lone adatom is another, from a wider search. Its own record lists doubts.", "PBEsol": 0.72, "r²SCAN+rVV10": 0.53, "RPBE": 0.56}, {"member": "bare monoclinic HfO₂(-111)", "note": "Its own record lists doubts.", "r²SCAN+rVV10": 0.57, "PBEsol": 0.88, "rev-vdW-DF2": 0.74, "HSE06+D3(BJ)": 0.45}, {"member": "bare wurtzite ZnO(10-10)", "note": "Its flat form's atoms differ in height by 1.1 Å, so that form isn't a level layer. A reacted structure lies 0.5 eV lower in r²SCAN+rVV10. Its own record lists doubts.", "r²SCAN+rVV10": 0.19, "PBEsol": 0.24, "rev-vdW-DF2": 0.1, "HSE06+D3(BJ)": 0.2}, {"member": "bare β-Mo₂N(001)", "note": "Its own record lists doubts.", "PBEsol": 0.37, "r²SCAN+rVV10": 0.42, "RPBE": 0.32}, {"member": "bare β-Si₃N₄(0001)", "note": "Its flat form's atoms differ in height by 0.8 Å, so that form isn't a level layer. Its heaped form reaches 1.8 Å deeper than the flat one, into the surface or a hollow of it, and so isn't a mound on top. Its own record lists doubts.", "r²SCAN+rVV10": -0.54, "PBEsol": -0.48, "rev-vdW-DF2": -0.39, "HSE06+D3(BJ)": -0.51}, {"member": "bare θ-TaN(0001), ending in Ta", "note": "In r²SCAN+rVV10 its lone adatom is another, from a wider search. Its own record lists doubts.", "PBEsol": 0.32, "r²SCAN+rVV10": 0.02, "RPBE": 0.14}, {"member": "graphene", "note": "Its own record lists doubts.", "r²SCAN+rVV10": 0.88, "PBEsol": 1.42, "rev-vdW-DF2": 1.28}, {"member": "hydroxylated monoclinic HfO₂(-111), with 2.3 terminal OH and 2.3 bridging OH per nm²", "note": "A reacted structure lies 1.3 eV lower in r²SCAN+rVV10. Its own record lists doubts.", "r²SCAN+rVV10": 0.59, "HSE06+D3(BJ)": 0.58}, {"member": "monolayer 1T-HfS₂", "note": "Its flat form's atoms differ in height by 0.9 Å, so that form isn't a level layer. Its own record lists doubts.", "r²SCAN+rVV10": -0.2, "HSE06+D3(BJ)": -0.06}, {"member": "monolayer 1T-PtSe₂", "note": "Its flat form's atoms differ in height by 1.5 Å, so that form isn't a level layer. A reacted structure lies 6.1 eV lower in r²SCAN+rVV10. In PBEsol its lone adatom is another, from a wider search. Its own record lists doubts.", "r²SCAN+rVV10": 0.33, "PBEsol": 0.1, "rev-vdW-DF2": 0.37, "HSE06+D3(BJ)": 0.44}, {"member": "monolayer MoSe₂", "note": "Its own record lists doubts.", "r²SCAN+rVV10": 0.72, "HSE06+D3(BJ)": 0.56}, {"member": "monolayer MoS₂", "note": "A reacted structure lies 2.2 eV lower in r²SCAN+rVV10. In PBEsol and rev-vdW-DF2 its lone adatom is another, from a wider search. Its own record lists doubts.", "r²SCAN+rVV10": 0.73, "PBEsol": 0.81, "rev-vdW-DF2": 0.88, "HSE06+D3(BJ)": 0.52}, {"member": "monolayer MoTe₂", "note": "In r²SCAN+rVV10 the lone adatom has sunk into the surface, while 4 of the 4 atoms of the cluster that the energies use lie over 1.5 Å higher. So its bindings against lone adatoms include the cost of bringing those up, and don't say how atoms bind when they meet on top of the surface. A reacted structure lies 4.3 eV lower in r²SCAN+rVV10. Its own record lists doubts.", "r²SCAN+rVV10": -0.83, "PBEsol": -1.31, "rev-vdW-DF2": -1.22, "HSE06+D3(BJ)": -0.32}, {"member": "monolayer WSe₂", "note": "Its own record lists doubts.", "r²SCAN+rVV10": 0.9, "HSE06+D3(BJ)": 0.73}, {"member": "monolayer WS₂", "note": "In PBEsol and rev-vdW-DF2 its lone adatom is another, from a wider search. Its own record lists doubts.", "PBEsol": 0.91, "rev-vdW-DF2": 0.96, "HSE06+D3(BJ)": 0.77}, {"member": "monolayer h-BN", "note": "Its own record lists doubts.", "r²SCAN+rVV10": 1.02, "PBEsol": 1.38, "rev-vdW-DF2": 0.95, "HSE06+D3(BJ)": 0.55}, {"member": "α-cristobalite SiO₂(101) with 2.4 OSiMe₃ and 2.4 OH per nm²", "note": "In r²SCAN+rVV10 the lone adatom has sunk into the surface, while 2 of the 4 atoms of the cluster that the energies use lie over 1.5 Å higher. So its bindings against lone adatoms include the cost of bringing those up, and don't say how atoms bind when they meet on top of the surface. Its flat form's atoms differ in height by 2.3 Å, so that form isn't a level layer. Its heaped form reaches 2.2 Å deeper than the flat one, into the surface or a hollow of it, and so isn't a mound on top. A reacted structure lies 1.8 eV lower in r²SCAN+rVV10. Its own record lists doubts.", "r²SCAN+rVV10": 0.86, "PBEsol": 1.15, "rev-vdW-DF2": 0.91, "HSE06+D3(BJ)": 0.38}, {"member": "α-cristobalite SiO₂(101) with 4.9 F per nm²", "note": "Its flat form's atoms differ in height by 0.9 Å, so that form isn't a level layer. A reacted structure lies 0.8 eV lower in r²SCAN+rVV10. Its own record lists doubts.", "r²SCAN+rVV10": 1.04, "PBEsol": 1.44, "rev-vdW-DF2": 1.05, "HSE06+D3(BJ)": 0.54}, {"member": "α-cristobalite SiO₂(101) with 4.9 single silanols per nm²", "note": "A reacted structure lies 1.9 eV lower in r²SCAN+rVV10. Its own record lists doubts.", "r²SCAN+rVV10": 0.87, "PBEsol": 1.12, "rev-vdW-DF2": 0.91, "HSE06+D3(BJ)": 0.51}, {"member": "β-Si₃N₄(10-10) with 4.5 NH₂ and 4.5 NH per nm²", "note": "Its flat form's atoms differ in height by 0.9 Å, so that form isn't a level layer. Its own record lists doubts.", "r²SCAN+rVV10": 0.93, "PBEsol": 1.18, "rev-vdW-DF2": 0.94, "HSE06+D3(BJ)": 0.64}, {"member": "θ-TaN(0001), with a full layer of NH in the places of the next N", "note": "A reacted structure lies 3.5 eV lower in PBEsol. In r²SCAN+rVV10 a structure is from another search. Its own record lists doubts.", "PBEsol": -0.07, "r²SCAN+rVV10": -0.27, "RPBE": -0.14}]}]}